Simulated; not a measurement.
{"series": "Adsorption of AlMe2Cl on β-Ga₂O₃(010)", "what_changes": "how the surface is ended", "about": "These values are gathered from the members' own records, and the series may have further members that aren't given here. A pair of members is compared in the methods that have both. The methods disagree on it if two put it in opposite orders, each by more than any stated margin, and it's otherwise too close to tell if one is within that margin. Signs are counted likewise. A percentage is null where the mean size is within the margin. Agreement between methods doesn't show that they're right.", "quantities": [{"quantity": "adsorption energy, in eV", "methods_and_checks": ["Plane-wave PAW DFT, with one adsorbate in a periodic slab's cell. A learned potential proposed the poses, r²SCAN+rVV10 relaxed the best, and the other functionals took its lowest structure, which they relaxed again on metals and left as it was elsewhere, so another form may be lower in them. Each value is for the lowest structure found in which the adsorbate stays whole, counted from the clean slab and the free adsorbate, and is negative for binding. A member that reacted in every start, or in effect in its lowest structure, is missing. Reactions weren't searched for and no barrier was calculated, so a member with no remark on a lower product may be only metastable too. Members can also differ in their cell, as each one's coverage shows, and unlike surfaces in their slab's thickness and in how fully they're ended."], "members": [{"member": "bare β-Ga₂O₃(010)", "note": "0.7 per nm²; Al bonded to the surface's O at 1.79 Å; counted from a metastable form of the clean slab; counted from the monomer, though its vapour can be largely dimers; the search also met a lower product of a reaction, at -5.13 eV in r²SCAN+rVV10; its class is unchecked against measurements", "r²SCAN+rVV10": -3.15, "rev-vdW-DF2": -2.62, "RPBE-D3": -2.28, "HSE06-D3": -3.18, "ωB97M-V": -3.12}, {"member": "fluorinated β-Ga₂O₃(010), with 2.9 terminal F and 8.7 bridging F per nm²", "note": "0.7 per nm²; Al bonded to the surface's F at 1.72 Å; counted from a metastable form of the clean slab; counted from the monomer, though its vapour can be largely dimers; the search also met a lower product of a reaction, at -3.58 eV in r²SCAN+rVV10; its class is unchecked against measurements", "r²SCAN+rVV10": -2.44, "rev-vdW-DF2": -2.03, "RPBE-D3": -1.69, "HSE06-D3": -2.3, "ωB97M-V": -2.34}, {"member": "hydroxylated β-Ga₂O₃(010), with 5.8 terminal OH and 5.8 bridging OH per nm²", "note": "0.7 per nm²; Al bonded to the surface's O at 1.84 Å, hydrogen-bonded; counted from a metastable form of the clean slab; counted from the monomer, though its vapour can be largely dimers; its class is unchecked against measurements", "r²SCAN+rVV10": -2.04, "rev-vdW-DF2": -1.76, "RPBE-D3": -1.7, "HSE06-D3": -2.04, "ωB97M-V": -2.02}], "agreement": {"margin": 0.05, "all methods": {"on_each_member's_sign": {"agree": 3, "disagree": 0}, "on_each_pair's_order": {"agree": 2, "disagree": 0, "too_close_to_tell": 1}}, "rev-vdW-DF2 against r²SCAN+rVV10": {"on_each_member's_sign": {"agree": 3, "disagree": 0}, "on_each_pair's_order": {"agree": 3, "disagree": 0}, "mean_difference": 0.407, "mean_absolute_difference_as_percent_of_the_mean_size": 16.0, "mean_absolute_difference_in_changes_between_members_as_percent_of_their_mean_size": 22.5}, "RPBE-D3 against r²SCAN+rVV10": {"on_each_member's_sign": {"agree": 3, "disagree": 0}, "on_each_pair's_order": {"agree": 2, "disagree": 0, "too_close_to_tell": 1}, "mean_difference": 0.653, "mean_absolute_difference_as_percent_of_the_mean_size": 25.7, "mean_absolute_difference_in_changes_between_members_as_percent_of_their_mean_size": 47.7}, "HSE06-D3 against r²SCAN+rVV10": {"on_each_member's_sign": {"agree": 3, "disagree": 0}, "on_each_pair's_order": {"agree": 3, "disagree": 0}, "mean_difference": 0.0367, "mean_absolute_difference_as_percent_of_the_mean_size": 2.2, "mean_absolute_difference_in_changes_between_members_as_percent_of_their_mean_size": 15.3}, "ωB97M-V against r²SCAN+rVV10": {"on_each_member's_sign": {"agree": 3, "disagree": 0}, "on_each_pair's_order": {"agree": 3, "disagree": 0}, "mean_difference": 0.05, "mean_absolute_difference_as_percent_of_the_mean_size": 2.0, "mean_absolute_difference_in_changes_between_members_as_percent_of_their_mean_size": 7.2}}}]}